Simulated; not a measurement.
{"formula": "Sn6PoSe5", "space_group": "C2/m", "property": "plasma frequency and Fermi velocity", "method": {"name": "r²SCAN+rVV10", "program": "The DFT code and BoltzTraP2 26.3.1", "known_error": "In our tests on 28 metals, its plasma frequencies missed the measured ones by 13% in the median and were mostly too high, most of all in the magnets Fe and FeSn, at 1.7 and 2.6 times the measured."}, "notes": ["The remaining notes are on the crystal's structure and ground state.", "Nearly all the compounds of Po from which the hull is built are copies of like elements' compounds, so a missing competing phase is likelier than usual.", "The ground state's two gaps alone don't show whether spin–orbit coupling has inverted the bands."], "caution": "Some of these results are doubtful; see the notes after them.", "structure": {"cell": {"a": 7.416, "b": 12.921, "c": 7.435, "beta": 109.72}, "sites": [["Sn", "4i", 0.2593, 0, 0.738], ["Sn", "8j", 0.2399, 0.3257, 0.7446], ["Po", "2a", 0, 0, 0], ["Se", "2d", 0, 0.5, 0.5], ["Se", "4g", 0, 0.3304, 0], ["Se", "4h", 0, 0.1593, 0.5]], "relaxed_in": "r²SCAN+rVV10", "starting_structure": "a guess, made by putting other elements into another crystal's structure, with its cell estimated from like compounds, by learned potentials and a fit to DFT's volumes"}, "values": {"plasma_frequency_eV": null, "rms_fermi_velocity_1e5_m_per_s": null, "resistivity_times_mean_free_path_1e-16_ohm_m2": null}, "ground_state": {"method": "r²SCAN+rVV10", "program": "dft", "energy_above_hull_meV_per_atom": 55, "magnetic_order": "none"}, "notes_on_the_results": {"notes": ["The sums over the Fermi surface are at 300 K, without spin–orbit coupling. The plasma frequency is Drude's, unscreened. All electrons are taken to have one mean free path λ, which isn't calculated. Correlations that make electrons heavier are left out. The figures below failed a check, so they are only a guide, and aren't given as values.", "The plasma frequency is 0.54 eV along a, 0.52 along b and 0.49 normal to the ab plane, with a root mean square of 0.51. The root-mean-square velocity is 5.12 × 10⁵ m/s. On their own k-mesh, these sums have 0.011 states per eV and atom at the Fermi level.", "The resistivity times λ is 963 × 10⁻¹⁶ Ω m² along a, 1000 along b and 1100 normal to the ab plane, with a harmonic mean of 1000. A product of over 999 isn't given as a value, since it is only rough, and the k-mesh's noise can make it far too low.", "With under 0.02 states per eV and atom at the Fermi level the sums are unsure, since the k-meshes may miss or misjudge such small pockets of carriers. The valence and conduction bands overlap by next to nothing, if at all, so the number of carriers depends strongly on the temperature.", "These figures aren't settled: between the two densest k-meshes that were used, the lowest, the middle and the highest plasma frequency differ by 0.01, 0.06 and 0.06 eV, and their root mean square by 8%.", "These figures fail our check of the slopes at some points, where the interpolated ones are about 9% too shallow.", "The remaining notes are on the crystal's structure and ground state.", "The ground state's bands, in r²SCAN+rVV10, touch or overlap only slightly, and that functional can close a real gap."]}, "run_times": {"this_property": ["r²SCAN+rVV10 single point with band energies, 18 runs (12 atoms, 80 k-points): from 21 s (bands at 77 k-points) to 10 min (bands at 1,253 k-points) on 16 vCPUs, summing to 51 min.", "BoltzTraP2, band interpolation and Boltzmann transport, 4 runs (12 atoms): from 3 s (4 bands, 77 irreducible k-points) to 10 s (5 bands, 1,241 irreducible k-points) on 4 vCPUs (AMD EPYC), summing to 23 s.", "BoltzTraP2, band interpolation and Boltzmann transport, 2 runs (12 atoms, 5 bands): 59 s (3,757 irreducible k-points) and 4.1 min (9,462 irreducible k-points) on 32 vCPUs (AMD EPYC).", "Together these used 16 vCPU-hours."]}}